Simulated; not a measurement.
{"capacitor": "A film of polar (Pca2₁) Hf₀.₅Zr₀.₅O₂ (001), 8 cation planes thick, at the polar bulk's lattice, between W(110) electrodes, polarised upwards, with one added O atom between cation planes 5 and 6", "model": "It's a periodic stack at 0 K, which starts as one domain with abrupt, coherent interfaces, though the search may move their outermost anions. One slab of the electrode joins the film's top to the next image's bottom, which shorts the capacitor. The cell's area is 79.2 Å², each plane has 6 of the film's cations, and the electrodes are strained onto it. The alloy is one ordered arrangement, with the same composition in every layer, so its gap can differ from a random alloy's. Unless a change is named, the film starts stoichiometric, with each face ending in half of a plane of O, one for each outermost cation. Polarisation is counted from the cubic fluorite's, with every O kept between its two planes of cations.", "method": "Plane-wave PAW DFT in VASP 6.6.1 at 520 eV, with 2 irreducible k-points, Gaussian smearing of 0.15 eV and no spin. For each face the learned potential PET-MAD proposed structures, from a basin-hopping search of the registry and the outermost atoms' places, at one orientation of the electrode. Where it found several low ones, they were ranked by three DFT steps each, in a film of 6 cation planes whose middle was held as in the bulk. The whole stack's atoms and its third cell vector were then relaxed in r²SCAN+rVV10, with PET-MAD proposing the steps. Every other method is a single point on that structure. In that relaxed stack PET-MAD tried 24 places for the atom. Its lowest was relaxed in r²SCAN+rVV10, as a neutral cell. The defect repeats every 79 Å² (1.3×10¹⁴ cm⁻²), with its nearest image 5.2 Å away. A defect can trade electrons with the electrodes, and a charged one is then a sheet of charge, which can cost more than a dilute one would. The O comes from O₂ at 0 K, with no zero-point energy or correction of the molecule's binding. Where atoms took each other's sites, the defect is given where it ended. The bands' shifts are those of the electrostatic potential at the cations. A barrier is the distance from the Fermi level to the film's band edge, extrapolated to its outermost cations along the straight line of the electrostatic potential at its middle's atoms, whose slope is the field. In a polar (001) fluorite that line is fitted with a tail from each face, which falls to 31% a plane, so its field is the one that the middle would have without the faces' distortions. r²SCAN+rVV10's edges are those of a crystal that repeats the film's middle, on a Γ-centred mesh and without spin–orbit coupling. A layer's offset is null where it lacks a fifth or more of the bulk's anions.", "known_errors": "These energies have no measured values to be checked against. Faces of nearly the same energy can have very different barriers, and the search can miss a lower one. Between HfO₂, Hf₀.₅Zr₀.₅O₂ and ZrO₂ on one electrode, beyond the usual shift between those films, 30% of the barriers differed by over 0.25 eV (14% of their mean), and the worst by 2.5 eV, which can reverse the change on switching. So such a difference may come from the face that was found, and not from the film or electrode.", "numerical_checks": "The relaxation took 20 DFT points, and left a largest force of 0.035 eV/Å. A single point with spin ended with no moment over 0.05 µB.", "doubts": ["Some of these results are doubtful; see the notes after them."], "the_film's_bulk": {"lattice": "stress-free", "atoms_in_its_cell": 12, "that_cell's_r²SCAN+rVV10_edges_A": [5.245, 5.035, 5.057], "angles_deg": [90.0, 90.0, 90.0], "gaps_eV": {"r²SCAN+rVV10": 4.59, "PBEsol": 4.03, "LDA": 3.97, "RPBE": 4.14, "TASK": 5.33, "HSE06": 5.75}, "the_polar_phase's_r²SCAN+rVV10_polarisation_across_the_film_uC_per_cm2": 54.7, "its_PBEsol_optical_permittivity": 5.22}, "the_electrodes": {"crystal": "bcc W", "face": "W(110)", "r²SCAN+rVV10_bulk_a_b_c_A": [3.153, 3.153, 3.153], "principal_strains_to_fit_the_film_percent": [2.1, 0.3], "atomic_planes": 5, "atoms_in_its_first_plane": {"W": 11}}, "energy_to_make_it_eV": {"r²SCAN+rVV10": -1.14, "PBEsol": -0.99, "LDA": -1.43, "RPBE": -0.47, "the_methods_agree_in_sign": "yes", "PBEsol_on_a_finer_k-mesh": -0.98}, "without_the_defect": {"outcome": "It stays polar, with 107% of the bulk's polarisation across its middle.", "r²SCAN+rVV10_barriers_at_the_bottom_and_top_eV": {"for_electrons": [1.56, 2.04], "for_holes": [3.06, 2.58]}, "r²SCAN+rVV10_upward_field_MV_per_cm": 2.7}, "r²SCAN+rVV10_surroundings": {"the_moved_or_added_atom": {"height_above_the_bottom_cation_plane_A": 12.05, "its_nearest_atoms_A": "Hf 2.05; Zr 2.07; Hf 2.09; O 2.36; O 2.42; O 2.45; O 2.47; O 2.52", "Bader_charge_e": -1.28}, "electrons_that_the_electrode's_own_atoms_gain_at_the_bottom_and_top_by_Bader": [-0.13, -0.45], "cation_planes_from_the_bottom": {"height_A": [0.0, 2.5, 5.03, 7.54, 10.05, 12.52, 15.08, 17.57], "cations'_offset_above_their_layer's_anions_A": [null, 0.32, 0.33, 0.34, 0.34, 0.23, 0.19, null], "that_offset_in_the_bulk_A": [0.29, 0.29, 0.29, 0.29, 0.29, 0.29, 0.29, 0.29], "states_at_the_Fermi_level_per_eV_and_cation": [0.097, 0.0046, 0.00023, 1.8e-05, 5.2e-05, 0.00066, 0.0089, 0.19], "cations'_mean_Bader_charge_e": [2.46, 2.67, 2.67, 2.67, 2.67, 2.66, 2.67, 2.36], "that_offset_without_the_defect_A": [null, 0.29, 0.31, 0.31, 0.31, 0.32, 0.32, null], "the_defect's_shift_of_the_bands_against_the_Fermi_level_eV": [0.08, 0.2, 0.29, 0.35, 0.42, 0.36, 0.2, -0.11]}}, "r²SCAN+rVV10_structure": {"formula": "O97Hf24Zr24W55", "cell_A": [[5.245, 0.0, 0.0], [0.005, 15.105, 0.0], [-0.402, 3.625, 31.851]], "only_these_atoms_are_printed": "those within 4.5 Å of the defect", "atoms_x_y_z_A": "O 4.61 0.84 8.05; O 3.88 13.62 8.76; O 1.22 14.04 8.78; Zr 2.44 2.61 9.97; Zr 2.44 12.61 10.01; Hf 5.03 15.00 10.03; O 0.57 1.78 10.29; O 3.08 0.72 10.32; O 0.68 11.64 10.76; O 3.94 13.41 11.24; O 1.41 13.96 11.29; O 1.32 3.94 11.30; O 3.94 3.52 11.40; O 4.81 0.41 12.05; Hf 0.12 2.36 12.37; Zr 2.86 14.97 12.40; Hf 0.16 12.78 12.57; O 1.95 1.58 12.99; O 0.96 3.75 13.78; O 3.85 13.77 13.86; O 1.18 14.14 13.91; O 4.32 1.60 14.01; O 3.43 4.04 14.11; Zr 2.50 2.42 14.91; Hf 4.97 15.09 15.18; O 0.78 1.53 15.95; O 3.22 0.81 15.98"}, "notes_on_the_results": {"doubts": ["Atoms near the defect ended up to 1.1 Å from their sites, so the energy includes their moving, and it may be spread over several sites.", "Atoms of the film over 6 Å from the defect moved by up to 0.6 Å, so the energy includes a change in the film itself."]}, "run_times": ["r²SCAN+rVV10 relaxation of the film's bulk crystal in VASP (12 atoms): 974 s on 32 vCPUs (AMD EPYC).", "r²SCAN+rVV10, PBEsol, LDA, RPBE, TASK band edges of the film's bulk crystal in VASP (12 atoms): 110 s on 32 vCPUs (AMD EPYC).", "HSE06 band edges of the film's bulk crystal in VASP (12 atoms): 2,856 s on 32 vCPUs (AMD EPYC).", "r²SCAN+rVV10 Berry phases and PBEsol optical permittivity of the film's bulk crystal in VASP (12 atoms): 1,084 s on 32 vCPUs (AMD EPYC).", "r²SCAN+rVV10 relaxation of an electrode's bulk crystal in VASP (2 atoms): 181 s on 16 vCPUs (AMD EPYC).", "r²SCAN+rVV10 relaxation and single points of a molecule in VASP (2 atoms): 313 s on 16 vCPUs (AMD EPYC).", "search for an interface's structure with the learned potential PET-MAD, 2 runs (127 atoms): 578 to 656 s each on 32 vCPUs (Intel Xeon).", "first relaxation of a capacitor with the learned potential PET-MAD, 8 runs (163 to 199 atoms): 20 to 67 s each on 8 vCPUs (AMD EPYC).", "r²SCAN+rVV10 relaxation of a capacitor in VASP, with steps from PET-MAD, 12 runs (163 to 200 atoms): 1,349 to 6,860 s each on 32 vCPUs (AMD EPYC, Intel Xeon).", "search for a defect's site with the learned potential PET-MAD (199 atoms): 149 s on 32 vCPUs (AMD EPYC).", "r²SCAN+rVV10 single point of a capacitor in VASP, with Bader charges by critic2, 2 runs (199 to 200 atoms): 2,313 to 2,325 s each on 32 vCPUs (AMD EPYC, Intel Xeon).", "PBEsol, LDA, RPBE single points of a capacitor in VASP, 2 runs (199 to 200 atoms): 1,621 to 1,753 s each on 32 vCPUs (AMD EPYC).", "PBEsol single point of a capacitor in VASP, 2 runs (199 to 200 atoms): 1,181 to 2,415 s each on 32 vCPUs (AMD EPYC, Intel Xeon).", "r²SCAN+rVV10 single point of a capacitor with spin in VASP, 2 runs (199 to 200 atoms): 2,469 to 4,254 s each on 32 vCPUs (AMD EPYC).", "tighter r²SCAN+rVV10 single point of a capacitor with spin in VASP (199 atoms): 4,264 s on 32 vCPUs (AMD EPYC).", "TASK single point of a capacitor in VASP (199 atoms): 2,053 s on 32 vCPUs (AMD EPYC).", "r²SCAN+rVV10 band edges and Berry phase of a crystal that repeats the film's middle in VASP (12 atoms): 81 s on 32 vCPUs (AMD EPYC)."]}